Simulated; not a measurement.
{"what": "One Ar atom of 35 eV hits bare amorphous Al₂O₃, along the normal, as an ion from a plasma would", "aimed_at": "point 1 of an evenly scattered sequence", "series": "Other records change one of the energy, the projectile, the angle, the aim and the surface.", "method": "Born–Oppenheimer dynamics on r²SCAN forces from plane-wave PAW DFT in VASP, at a cutoff of 400 eV, with the PAW files Al_GW, O_GW_new, H_GW and Ar_GW, the Γ point, Gaussian smearing of 0.08 eV and no dipole correction. Our script moved the atoms by velocity Verlet, with a varying time step. The slab was relaxed in r²SCAN, to forces of 0.03 eV/Å, and starts at rest, with no thermal or zero-point motion. The Ar arrives as a neutral atom with 35 eV far from the surface, and stands for an ion that has been neutralised on its way in. The atoms at the slab's back are on weak springs, with friction and a mass of at least 16 daltons, so that they take up the shock as a deep solid would. Atoms over 6.0 Å to the side of the first contact have a weaker friction, which takes up what would have spread sideways, unless the projectile has touched them or they're off their sites. Spin-polarised states are tried as atoms come loose. They're also tried every 70 steps while a bond is broken. From 196 fs on, up to 32 more trials come every four steps while a recoil of B, C, N, O, S, Se, Mo or W that has been torn from its bonds has no moment, or has come back with a high spin (when a lower one is tried), and up to 20 of them every ten steps while a bond is broken and there's no spin. A torn recoil counts as loose. If a trial's state is lower, and the atom or group that gains the moment is loose, that gets the difference back as motion, having been pulled back by too high a state. Otherwise the difference is lost. Whatever comes clear of the slab is taken out of the cell, and its energy is corrected for the rest of its way by calculating it and the slab apart. The run ends 60 fs after the last atom had 1 eV or was on its way out, or at a limit of time or steps. It goes on for up to 510 fs after the hardest collision while a halogen, or a projectile heavier than He, is driven in and most of the energy is potential, since it may then rebound. If a bond has changed, an atom other than H is over 2 Å from its place, or the slab has gained or lost an atom, it's then relaxed with its back held, which is a sudden quench.", "surface": "The slab was cut from a glass that the learned potential PET-MAD-S 1.6 quenched from the melt, and that r²SCAN+rVV10 relaxed to zero stress. Its lower part is held, and carries three split water molecules. That potential placed the water, and annealed the slab, and r²SCAN+rVV10 then chose among several forms. This is one patch of 1.1 nm² of one glass, whose sites differ from each other and from other patches'. For this impact it was repeated sideways, to 2 times the area. The cell is Al₇₂O₁₁₄H₁₂, over 222 Å², and 10.1 Å thick. Here only 60 atoms count as its back, and the rest are free.", "known_errors": "This is one trajectory, and no yield or mean. The first collision changes smoothly with the aim and the energy, but what leaves and what damage stays can change wholly with a shift of a few tenths of an Å, as a real surface's vibrations would bring. The surface is undamaged, where one under a plasma is soon disordered. The electrons stay in their ground state, so an ion's neutralisation energy and any heating of the electrons are left out. Along the part of its path that lies no more than 1 Å outside the slab, Lindhard and Scharff's formula puts the projectile's loss to them at 0.9 eV (2% of its energy), which is only a rough guide for so slow an atom, and ignores the slab's gap, which should lessen it. The usual cells' sizes and frictions were tested with the learned potential NEP89 and a ZBL repulsion, on 780 impacts of Ar at 25 to 75 eV on 13 surfaces, against cells of about 800 to 1,500 atoms, which for the amorphous ones were wider but no deeper. The projectile's fate was the same in 97%, and the energy that it kept differed by a mean 0.4% of the impact's. Where either cell lost an atom off its top, both lost as many in about 70%. The counts of broken bonds differed by 28% of their mean. This sort of impact hasn't been checked against measurements.", "depths": "Depths count down from the host's top, which is the highest atom of its own elements in the slab at rest, outside any loose molecule, and are negative above that. Bonds are judged by distance.", "first_atoms_near_the_line_of_flight_in_r²SCAN": [{"atom": "O", "depth_Å": 0.64, "off_the_line_by_Å": 0.79, "bonded_to": "3 Al", "its_shortest_bond_Å": 1.7, "Bader_charge_e": -1.64}, {"atom": "Al", "depth_Å": 1.16, "off_the_line_by_Å": 0.88, "bonded_to": "4 O", "its_shortest_bond_Å": 1.69, "Bader_charge_e": 2.46}, {"atom": "O", "depth_Å": 1.85, "off_the_line_by_Å": 1.96, "bonded_to": "3 Al", "its_shortest_bond_Å": 1.75, "Bader_charge_e": -1.66}, {"atom": "O", "depth_Å": 2.64, "off_the_line_by_Å": 1.13, "bonded_to": "3 Al", "its_shortest_bond_Å": 1.78, "Bader_charge_e": -1.68}], "outcome_in_r²SCAN": "The Ar is reflected, and keeps 1.98 eV (5.6% of its energy). Nothing else leaves within 256 fs. Once relaxed, atoms of the slab that have moved by over 1 Å: 2 Al and 4 O (the deepest began 4.1 Å beneath the host's top). The furthest move is 1.43 Å. Bonds between its remaining atoms that are broken: 6 Al–O. New ones: 9 Al–O (1.81 to 2.18 Å).", "the_trajectory_in_r²SCAN": {"fs": 256, "steps": 126, "the_projectile's_greatest_depth_Å": 0.26, "its_closest_approaches_Å": {"Al": 1.54, "O": 1.63}, "what_came_clear": [{"what": "Ar", "through": "the top", "clear_after_fs": 196, "kinetic_energy_far_away_eV": 1.98, "degrees_from_the_normal": 46, "turned_by_degrees": 134, "cost_of_the_rest_of_its_way_when_taken_out_eV": 0.02}], "greatest_kinetic_energy_of_one_of_the_slab's_atoms_eV": {"Al": {"in_the_trajectory": 10.53, "from_a_head-on_collision_of_two_free_atoms": 33.69}, "O": {"in_the_trajectory": 7.85, "from_a_head-on_collision_of_two_free_atoms": 28.59}}, "where_the_energy_is_at_the_end_eV": {"the_motion_of_all_that_left": 1.98, "the_motion_of_all_that_stayed": 9.32, "potential_energy": 11.31, "taken_up_by_friction": 12.89, "lost_by_the_total's_error": -0.5}, "some_steps": {"columns": ["fs", "the projectile's depth, Å", "its kinetic energy, eV", "its nearest atom, Å", "the slab's kinetic energy, eV", "the potential energy, eV"], "rows": [[1.0, -2.62, 35.02, "O 3.36", 0.0, -0.02], [6.0, -1.97, 34.86, "O 2.73", 0.0, 0.14], [11.0, -1.33, 33.38, "O 2.14", 0.04, 1.58], [16.1, -0.71, 26.29, "O 1.69", 1.42, 7.3], [23.0, -0.08, 9.29, "Al 1.56", 9.85, 15.86], [24.3, 0.0, 6.39, "Al 1.54", 11.08, 17.59], [42.8, 0.25, 1.51, "O 2.32", 19.17, 14.37], [66.4, 0.08, 1.64, "O 2.56", 14.84, 18.25], [109.7, -0.63, 1.94, "O 2.92", 14.21, 16.26], [130.4, -1.07, 1.99, "O 3.13", 11.9, 17.37], [149.7, -1.48, 2.01, "O 3.41", 12.1, 15.75], [191.0, -2.38, 2.0, "O 3.97", 12.31, 12.7], [232.9, null, null, null, 9.75, 12.53]]}}, "the_hardest_collision": {"about": "The step with the greatest force on the projectile, before anything had left. Its potential energy counts from the slab at rest and the projectile far away, and is a single point in each method on r²SCAN's structures.", "fs": 24.3, "depth_Å": 0.0, "nearest_atom": "Al", "distance_Å": 1.54, "r²SCAN_force_eV_per_Å": 39.0, "the_projectile's_kinetic_energy_eV": 6.39, "potential_energy_eV": {"r²SCAN": 17.59, "r²SCAN+rVV10": 17.42, "PBEsol": 17.09, "RPBE": 18.54}, "the_methods'_spread": "1.45 eV, which is 4% of the impact's energy"}, "afterwards": {"about": "The slab was relaxed in r²SCAN to forces of 0.03 eV/Å, which can leave a few tenths of an eV of strain. The lasting energy is that of this slab, and of each atom or group that was taken out, relaxed and at rest, over the untouched slab's and the free projectile's. The other methods' are single points on r²SCAN's structures.", "lasting_energy_eV (negative is downhill)": {"r²SCAN": 1.77, "r²SCAN+rVV10": 1.67, "PBEsol": 1.41, "RPBE": 2.04}, "methods_on_its_sign": "they agree", "starting_places_with_no_like_atom_within_1_Å": "2 Al and 4 O", "the_furthest_moves_of_over_1_Å": ["O from 0.19 0.77 -0.64 to 0.44 0.90 -2.04", "O from 4.22 -1.97 -2.85 to 4.49 -2.02 -1.46", "Al from 0.23 -0.84 -1.16 to 0.64 -0.84 -2.48", "Al from -0.39 -1.63 -4.06 to -0.38 -2.43 -4.99", "O from 0.04 2.35 -2.57 to -0.46 3.31 -3.04", "O from 0.17 -2.50 -0.84 to 1.06 -2.32 -1.43"]}, "starting_structure": {"about": "36 atoms at and beneath the first contact, relaxed in r²SCAN. All places are in Cartesian Å, with x and y from the aim, and z from the host's top. The line of flight crosses x = y = 0 at z = 2.01.", "cell": [[10.29, 10.699, 0.0], [-10.437, 10.699, 0.0], [0.0, 0.0, 24.1]], "r²SCAN_gap_on_these_k-points_eV": 4.3, "atoms": ["O 0.27 3.35 0.00", "Al 1.85 3.52 -0.49", "O 0.19 0.77 -0.64", "O 0.17 -2.50 -0.84", "Al -0.78 2.26 -0.93", "Al 0.23 -0.84 -1.16", "O -2.41 1.19 -1.18", "O -2.06 3.61 -1.22", "O 4.82 0.41 -1.23", "O 2.57 2.11 -1.27", "O -2.15 -4.29 -1.46", "O -3.50 -1.66 -1.58", "Al 4.25 1.92 -1.69", "Al -3.38 2.59 -1.72", "Al -3.65 -3.42 -1.72", "O 1.86 -0.60 -1.85", "Al -0.64 -3.52 -1.92", "Al 1.38 1.15 -2.18", "Al -2.57 -0.20 -2.24", "Al -5.00 -0.83 -2.25", "O 2.71 -3.84 -2.51", "Al 2.47 -2.09 -2.54", "O 0.04 2.35 -2.57", "O -0.90 -0.68 -2.64", "O 4.22 -1.97 -2.85", "O -3.92 0.02 -3.39", "O -3.30 2.49 -3.44", "O 1.99 3.90 -3.51", "O -1.23 -3.11 -3.60", "O 1.29 -2.09 -3.89", "Al -0.39 -1.63 -4.06", "O 1.67 1.14 -4.08", "Al 0.45 2.56 -4.30", "O -1.22 2.08 -4.96", "Al 2.84 0.54 -5.31", "O -0.87 -0.90 -5.54"]}, "run_times": ["r²SCAN relaxation in VASP (198 atoms): 1,789 s on 32 vCPUs (AMD EPYC).", "single points of a free atom or molecule in VASP, in several spin states (r²SCAN) (1 atoms): 32 s on 16 vCPUs (AMD EPYC).", "a leg of a r²SCAN trajectory in VASP, 3 runs (199 atoms): 6,263 to 7,558 s each on 32 vCPUs (AMD EPYC).", "r²SCAN relaxation in VASP, after an impact (198 atoms): 4,564 s on 32 vCPUs (AMD EPYC).", "single points in VASP (r²SCAN, r²SCAN+rVV10, PBEsol, RPBE), 3 runs (198 to 199 atoms): 250 to 621 s each on 32 vCPUs (AMD EPYC).", "single points of a free atom or molecule in VASP, in several spin states (r²SCAN, r²SCAN+rVV10, PBEsol, RPBE) (1 atoms): 54 s on 16 vCPUs (AMD EPYC).", "r²SCAN single point in VASP, with Bader's charges by critic2 (198 atoms): 412 s on 32 vCPUs (AMD EPYC)."]}